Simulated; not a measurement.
{"reaction": "Ti(CH3CH(CH3)O)4 + OH → Ti(CH3CH(CH3)O)3(CH3C(CH3)O) + H2O", "what": "Abstraction in the gas: OH takes H from C.", "abbreviations": {"CH3CH(CH3)O": "isopropoxide"}, "about": "One reaction of two uncharged molecules in the gas. The first is a precursor for atomic layer or chemical vapour deposition, a fragment of one or the product of its earlier exchanges, and the other a co-reactant, etchant, by-product or radical that it may meet. Such reactions run where doses overlap, and are only analogues of those on a surface. The reaction was listed by rule, so the same pair may react faster in another way, and its molecules may never have been made. Each is taken as a monomer, though some, such as BH3 and many of Al's, dimerise. Formulas show which atoms are joined, and no multiple bonds.", "method": {"program": "PySCF 2.15.1, in Gaussian basis sets with density fitting. Elements beyond Kr have scalar-relativistic core potentials, and lighter ones no relativity.", "search": "The learned potential OrbMol-v2 searched each molecule's shapes, conformers and spins. It sought the path from random guesses with the bonds half made, and by drawing the free molecules together, and followed each saddle down on both sides. Isomers of one complex are taken to interconvert freely.", "structures": "The lowest few forms of each molecule and the lowest path's saddles were relaxed in ωB97X-D3(BJ), in def2-TZVP with def2-SVP on C and H. So were that path's intermediates, and the reactants' complex and the deepest one where the potential binds them by over 34 kJ/mol, in one whole spin. That functional also gave the harmonic vibrations (by finite differences), the dipoles, the Mayer bond orders and the Hirshfeld charges, whose free atoms are spherical, spin-restricted Hartree–Fock ones.", "energies": "Single points on those structures in def2-TZVPD, with no counterpoise correction. ωB97M-V is the main method, and each molecule has the spin that is lowest in it. Open shells are unrestricted, and so is a singlet saddle, pair's complex or molecule with a partly filled d shell, where ωB97X-D3(BJ) finds that lower. Those states were tested for stability only in that functional, from which the others start. The d⁰ molecules of Cr, Ru and Os were tested too, unless a doubt says otherwise, but are taken as open shells only where all four functionals prefer that by 8 kJ/mol or more, since exact exchange favours it. Other singlet molecules are restricted and untested. r²SCAN has no exact exchange, and usually puts barriers too low. Spin–orbit coupling is left out, but for the levels of free O, OH and halogen atoms, which are from separate first-order PBE0 runs in our DFT code.", "thermal_terms": "Ideal gases at 1 bar, of rigid rotors with unscaled harmonic vibrations, each in one conformer. The entropy of modes under about 100 cm⁻¹ is damped by Grimme's formula. All the methods share these terms.", "rates": "Transition-state theory from the free reactants over each saddle, with Eckart's tunnelling. That is in series with their meeting, as hard spheres 5 Å across, and with the products' parting, by detailed balance with such a meeting (or for a single product, with its falling apart at kT/h). They're forward rates, in the limit of high pressure, with any complex in a steady state. An error of 10 kJ/mol changes one eightfold at 300 °C. The shared entropies' error can be tenfold too, and isn't in the spread."}, "known_errors": ["Against measurements on small molecules, ωB97M-V missed three of our five marks. Its reaction enthalpies are off by 7 kJ/mol on average (8%) in 27 cases with no transition metal, which passed, and by 20 (24%) in 14 with one, which missed. Its 16 rates of abstraction are off threefold on average, which passed. Its 12 other rates are off twentyfold, and their changes between like cases by 106%, which missed. The worst are its only two of transition metals: Ti(NMe2)4 with NH3 is ten million times too slow, for no known reason, and Fe(CO)4 with H2, which changes spin, 20,000 times too fast. Its 20 activation energies are off by 7 kJ/mol (42%), which missed. In that order CCSD(T), which lacks that Ti case, is off by 6%, 16%, elevenfold, eightfold and 21%. Four more cases have no calculated rate. Nearly all the rates are of silanes and germanes, and none is of Mo, W, Ru, Rh or Ir, nor of an exchange between centres, a silylation, an addition to an oxo or a transfer of O.", "In 47 random cases with a rate, most of them small, a separate search from other random starts gave one over ten times higher in 1 (2%), by 300,000 times, and over ten times lower in 2.", "DFT refines only the potential's lowest saddle for a stage, unless that fails. "], "molecules": {"Ti(CH3CH(CH3)O)4": {"spin": "singlet", "reacting_bonds": ["C–H 1.11 Å, order 0.93"], "dipole_D": 1.96, "symmetry_number": 1}, "OH": {"spin": "doublet", "dipole_D": 1.75, "symmetry_number": 1}, "Ti(CH3CH(CH3)O)3(CH3C(CH3)O)": {"spin": "doublet", "dipole_D": 2.25, "symmetry_number": 1}, "H2O": {"spin": "singlet", "reacting_bonds": ["O–H 0.96 Å, order 1.00"], "dipole_D": 2.05, "symmetry_number": 2}}, "reaction_enthalpy_at_298_K_kJ_mol": {"ωB97M-V": -114.0, "PW6B95-D3(BJ)": -120.0, "PBE0-D3(BJ)": -119.8, "r²SCAN-D4": -127.8, "range": "13.8 kJ/mol, 11% of their mean size", "signs": "agree"}, "of_which_zero_point_kJ_mol": -2.8, "reaction_entropy_at_298_K_J_mol_K": 15.2, "ωB97M-V_reaction_free_energy_at_1_bar_kJ_mol": {"100 °C": -120.0, "200 °C": -122.0, "300 °C": -124.1, "400 °C": -126.3}, "paths": [{"whole_spin": "doublet", "tries": 88, "path": "The lowest found. A lower one may exist.", "stages": [{"no_barrier": "On the potential the free reactants can fall together into the products' complex with no barrier. ωB97X-D3(BJ) single points at 19 places on that approach, from +6 to -128 kJ/mol over those molecules in their lowest spins, show none over 4 kJ/mol, though one between two of them wouldn't show, and that functional and basis tend to bind more than ωB97M-V does."}], "lowest_complexes_found": [{"what": "the products' complex", "enthalpy_over_the_free_reactants_at_298_K_kJ_mol": {"ωB97M-V": -141.1, "PW6B95-D3(BJ)": -143.9, "PBE0-D3(BJ)": -145.9, "r²SCAN-D4": -160.4, "range": "19.3 kJ/mol, 13% of their mean size", "signs": "agree"}, "entropy_at_298_K_J_mol_K": -127.3, "parting": ["C–H 2.17 Å, order 0.09"], "forming": ["O–H 0.98 Å, order 0.93"], "other_bonds_between_the_two": ["Ti–O 2.44 Å, order 0.32"], "charge_on_the_first_reactants_atoms_e": 0.06, "spin_on_them": 0.98}, {"what": "the reactants' complex", "enthalpy_over_the_free_reactants_at_298_K_kJ_mol": {"ωB97M-V": -28.0, "PW6B95-D3(BJ)": -26.2, "PBE0-D3(BJ)": -30.0, "r²SCAN-D4": -32.5, "range": "6.3 kJ/mol, 22% of their mean size", "signs": "agree"}, "entropy_at_298_K_J_mol_K": -124.6, "parting": ["C–H 1.11 Å, order 0.92"], "forming": ["O–H 2.77 Å, order 0.00"], "charge_on_the_first_reactants_atoms_e": 0.06, "spin_on_them": 0.02}]}], "rates": {"no_saddle": "The methods enter only by the reaction's free energy, so their agreement says nothing of the rate's error.", "°C": [100, 200, 300, 400], "log10_rate_constant_cm3_per_molecule_and_s": {"hard spheres": [-9.3, -9.2, -9.2, -9.1]}, "ωB97M-V_log10_chance_per_collision": [0.0, 0.0, 0.0, 0.0], "ωB97M-V_limited_at_300_°C_by": "the reactants' meeting, so this is only a ceiling, and the need to line up can make the real rate far lower"}, "run_times": ["search over shapes, conformers and spins, with the learned potential OrbMol-v2, 2 runs (44 to 45 atoms): 182 to 238 s each on 16 vCPUs (AMD EPYC, Intel Xeon).", "ωB97X-D3(BJ) relaxations and vibrations, and single points in four functionals, in PySCF, 2 runs (44 to 45 atoms): 8,391 to 15,281 s each on 32 vCPUs (AMD EPYC, Intel Xeon).", "search over shapes, conformers and spins, with the learned potential OrbMol-v2, 2 runs (2 to 3 atoms): 9 to 13 s each on 4 vCPUs (Intel Xeon).", "ωB97X-D3(BJ) relaxations and vibrations, and single points in four functionals, in PySCF, 2 runs (2 to 3 atoms): 7 to 18 s each on 4 vCPUs (AMD EPYC).", "search for a reaction's path, with the learned potential OrbMol-v2 (47 atoms): 2,376 s on 16 vCPUs (AMD EPYC).", "ωB97X-D3(BJ) single points along a path, in PySCF (47 atoms): 6,148 s on 32 vCPUs (Intel Xeon).", "ωB97X-D3(BJ) relaxation of a complex, its vibrations, and single points in four functionals, in PySCF, 2 runs (47 atoms): 24,523 to 28,051 s each on 32 vCPUs (AMD EPYC)."]}